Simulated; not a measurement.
{"material": "P-3m1 SbTe(0001) on P3₁21 Te(10-10)", "family": "junctions of semiconductors and insulators", "design": {"substrate": "Te", "film": "SbTe", "fit": 1}, "method": "Our DFT code. r²SCAN+rVV10 with PAW at 480 eV and a dipole correction, on two stoichiometric slabs that meet at one interface, in vacuum. A metal's slab is about 12 Å thick, and another's about 18 to 22 Å, or less in the densest crystals. The learned potential PET-MAD, with D3, thins the strained film, relaxes each slab's far face, and searches the placings of a few stored endings. It moves a magnetic metal, and some other magnets, only as a whole, and those thin as a usual metal does. For up to three pairs of endings, DFT then relaxes up to 6 Å on each side of the interface, with the rest of the film rigid, and the same atoms of each slab alone. The values are those of the pair with the highest work of separation less the cost of its two cuts, which is the potential's less what the bare slabs gain in DFT. Band edges are the unstrained bulk crystals' in HSE06, plus spin–orbit shifts from r²SCAN in VASP where an element is as heavy as Cu (in a magnet, only with Se, Br, Te or I). They are lined up by the atoms' potentials in each slab's middle, and followed to the interface along any field there. Where a metal's carriers enter r²SCAN's own bands, they are read just behind the relaxed atoms. The crystals were relaxed once beforehand in VASP's r²SCAN+rVV10, and PET-MAD ranked their faces.", "check_against_measurements": {"summary": "The valence offsets were compared with published measurements on 103 pairs, whatever face was measured, and the conduction offsets on 40, many of them derived from measured gaps. They were 0.91 and 0.93 eV off (root mean square). Half of the valence offsets were within 0.38 eV, but 19 missed by over 1 eV, and the worst by 3.9 eV. Sorted afterwards, those with a face that is said to be made neutral by a partly filled plane, or with a warning of a field, did no better than predicting no change, and those with a gap of over 6 eV were about 1.2 eV off. The work and the dipole are unchecked. About a fifth of the library was added after this comparison: most of its magnets, ordered alloys and semimetals, every crystal of over 24 atoms, and those with Pr, Nd or a noble gas.", "properties": {"valence offset": {"bar": "missed, with a mean error in a change of 0.92 eV, against a bar of 0.35 and 1.76 for predicting no change", "least_change_taken_as_resolved": "0.95 eV"}, "conduction offset": {"bar": "missed, with a mean error in a change of 0.70 eV, against a bar of 0.35 and 1.42 for predicting no change", "least_change_taken_as_resolved": "0.95 eV"}}}, "no_result": "The band edges of bulk SbTe couldn't be calculated, so no DFT was run on the interface. The electrons did not reach self-consistency.", "run_times": ["structure search with the learned potential PET-MAD and D3 (228 atoms): 291 s on 16 vCPUs (AMD EPYC).", "r²SCAN+rVV10 potentials and edges of a bulk crystal in our DFT code, 2 runs (3 to 12 atoms): 4 to 6 s each on 16 vCPUs (AMD EPYC).", "HSE06 band edges of a bulk crystal in our DFT code, 2 runs (3 to 12 atoms): 7 to 38 s each on 16 vCPUs (AMD EPYC)."]}